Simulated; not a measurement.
{"material": "amorphous Si₆₅Sc₂₈Y₇ oxide", "family": "silicate, aluminate and oxynitride glasses", "design": {"Al": 0, "Mg": 0, "Sr": 0, "La": 0, "Y": 7, "Sc": 28, "Ta": 0, "Ti": 0, "nitrogen": 0}, "nominal_atomic_percent": {"Si": 23.01, "Sc": 9.91, "Y": 2.48, "O": 64.6}, "method": "One small cell of this glass, which a learned potential quenched from the melt. r²SCAN in the DFT code relaxed the atoms without spin, in a cell whose volume the potential had set, and HSE06 was run on the result. A gap lies between a cell's highest filled and lowest empty levels at Γ, so tail and defect states count. The formation energy is from the elements' crystals and O₂ and N₂ molecules, with no correction. The quench is many orders of magnitude faster than any real melt's, and the glass has no hydrogen or pores, so a deposited film may be denser or lighter. This composition may crystallise or unmix when it is really melted.", "check_against_measurements": "None of these values has been checked against measurements.", "atoms_in_the_cell": {"O": 51, "Sc": 8, "Si": 18, "Y": 2}, "shows_crystalline_order": false, "formation_energy_ev_per_atom": -3.179, "r2scan_gap_ev": 4.37, "hse06_gap_ev": 5.692, "relaxation": {"converged": true, "steps": 12, "energy_change_ev": -0.127, "largest_force_left_ev_per_angstrom": 0.027}, "structure_from_the_learned_potential": {"cubic_cell_side_angstrom": 10.33, "positions_angstrom": {"O": [[0.291, 4.714, 2.98], [1.527, 0.951, 9.608], [9.463, 3.842, 6.846], [7.856, 5.745, 0.702], [6.14, 5.838, 8.99], [7.283, 9.806, 8.177], [6.132, 1.151, 4.693], [8.796, 0.858, 5.872], [8.124, 6.123, 6.398], [4.074, 0.351, 9.278], [9.738, 2.126, 0.137], [4.201, 8.036, 8.366], [0.807, 0.113, 4.447], [0.784, 5.865, 6.917], [2.801, 8.049, 5.269], [0.545, 0.16, 1.616], [5.238, 2.32, 2.631], [10.004, 2.26, 3.739], [5.424, 9.716, 2.539], [8.707, 10.289, 3.421], [4.745, 10.034, 6.694], [3.34, 2.93, 9.707], [1.887, 7.257, 9.991], [4.487, 7.391, 3.33], [3.195, 5.42, 8.521], [7.286, 8.427, 5.896], [3.115, 1.41, 1.294], [6.82, 3.789, 6.456], [2.606, 5.685, 4.035], [9.304, 8.186, 7.61], [9.716, 7.859, 4.885], [5.325, 4.699, 0.723], [7.001, 7.703, 2.202], [4.636, 3.379, 4.91], [7.471, 3.533, 9.881], [7.405, 1.236, 0.903], [9.603, 7.447, 1.716], [4.387, 3.364, 7.422], [8.002, 8.091, 10.004], [4.789, 7.81, 0.766], [9.674, 9.978, 9.515], [1.65, 3.442, 7.77], [8.45, 4.345, 4.455], [8.437, 3.412, 2.002], [5.028, 5.695, 6.164], [2.395, 3.222, 3.006], [2.793, 5.246, 1.202], [2.366, 9.615, 7.511], [1.797, 7.832, 2.836], [3.436, 1.049, 4.245], [1.253, 3.82, 5.277]], "Sc": [[3.887, 3.49, 1.504], [1.837, 1.274, 2.862], [6.779, 0.71, 2.662], [10.219, 8.777, 3.17], [2.765, 9.986, 5.576], [3.992, 6.298, 10.21], [6.943, 0.067, 6.281], [1.242, 6.517, 1.305]], "Si": [[8.214, 4.506, 6.064], [4.815, 1.965, 4.16], [0.163, 0.677, 0.104], [5.401, 8.163, 2.193], [5.219, 4.116, 6.229], [8.1, 7.282, 1.077], [3.936, 9.624, 8.053], [8.544, 9.077, 8.83], [1.697, 4.393, 3.853], [3.018, 1.319, 10.031], [9.331, 3.708, 3.284], [0.704, 4.288, 6.739], [8.733, 7.664, 6.12], [6.704, 4.939, 10.211], [3.129, 3.831, 8.318], [8.239, 2.556, 0.601], [9.593, 0.826, 4.502], [2.965, 7.255, 3.867]], "Y": [[1.941, 7.341, 7.852], [5.961, 7.152, 7.314]]}}, "structure_relaxed_by_dft": {"cubic_cell_side_angstrom": 10.33, "positions_angstrom": {"O": [[0.31, 4.698, 2.972], [1.532, 0.956, 9.595], [9.457, 3.864, 6.868], [7.772, 5.761, 0.749], [6.23, 5.781, 8.901], [7.397, 9.947, 8.21], [6.14, 1.128, 4.685], [8.824, 0.884, 5.861], [8.121, 6.142, 6.35], [4.06, 0.341, 9.293], [9.716, 2.083, 0.107], [4.179, 8.033, 8.372], [0.818, 0.094, 4.439], [0.809, 5.858, 6.91], [2.806, 8.081, 5.223], [0.585, 0.189, 1.634], [5.247, 2.327, 2.635], [10.041, 2.232, 3.721], [5.309, 9.734, 2.534], [8.726, 10.263, 3.42], [4.763, 10.038, 6.731], [3.338, 2.93, 9.695], [1.854, 7.237, 10.028], [4.465, 7.364, 3.273], [3.185, 5.425, 8.543], [7.287, 8.475, 5.95], [3.121, 1.446, 1.299], [6.821, 3.828, 6.438], [2.593, 5.69, 4.087], [9.304, 8.174, 7.615], [9.714, 7.879, 4.892], [5.283, 4.709, 0.653], [7.01, 7.837, 2.19], [4.66, 3.373, 4.917], [7.463, 3.515, 9.911], [7.403, 1.2, 0.933], [9.575, 7.464, 1.674], [4.393, 3.387, 7.419], [7.953, 8.074, 9.958], [4.844, 7.795, 0.724], [9.759, 9.86, 9.596], [1.661, 3.439, 7.761], [8.479, 4.309, 4.459], [8.462, 3.387, 2.0], [4.982, 5.708, 6.127], [2.43, 3.229, 3.023], [2.768, 5.256, 1.25], [2.37, 9.601, 7.501], [1.767, 7.785, 2.81], [3.449, 1.056, 4.277], [1.232, 3.804, 5.279]], "Sc": [[3.9, 3.504, 1.499], [1.854, 1.286, 2.88], [6.759, 0.64, 2.67], [10.187, 8.754, 3.165], [2.76, 9.984, 5.584], [3.928, 6.313, 10.251], [6.972, 0.128, 6.338], [1.183, 6.476, 1.297]], "Si": [[8.225, 4.523, 6.054], [4.842, 1.963, 4.16], [0.185, 0.66, 0.118], [5.379, 8.186, 2.164], [5.219, 4.139, 6.225], [8.058, 7.312, 1.059], [3.928, 9.62, 8.064], [8.577, 9.08, 8.84], [1.702, 4.393, 3.866], [3.016, 1.326, 10.033], [9.36, 3.678, 3.279], [0.701, 4.286, 6.746], [8.721, 7.689, 6.122], [6.692, 4.928, 10.181], [3.134, 3.844, 8.316], [8.229, 2.516, 0.61], [9.609, 0.808, 4.493], [2.954, 7.251, 3.838]], "Y": [[1.935, 7.326, 7.884], [5.93, 7.138, 7.3]]}}, "run_times": ["a learned potential's quench at 7 K/ps in LAMMPS, 4 melts to a run, 4 runs (401 atoms): 3,614 to 4,627 s each on 4 vCPUs (AMD EPYC).", "a learned potential's quench of 6 small cells in LAMMPS (79 atoms): 202 s on 4 vCPUs (AMD EPYC).", "r²SCAN relaxation, 6 runs (79 to 82 atoms): 44 to 86 s each on 16 vCPUs (Intel Xeon).", "r²SCAN single point, 6 runs (79 to 82 atoms): 7 to 11 s each on 16 vCPUs (Intel Xeon).", "HSE06 single point, 6 runs (79 to 82 atoms): 21 to 31 s each on 16 vCPUs (Intel Xeon)."]}